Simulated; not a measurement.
{"property": "local vibrational modes of a defect", "host": "quartz-type GeO₂", "formula": "GeO2", "defect": "Al on a site of Ge paired with P on a site of Ge", "symbol": "Al_Ge–P_Ge", "charge": "0", "space_group_of_the_host": "P3_121", "series": ["Local modes of P on a site of Ge paired with another defect, in quartz-type GeO₂", "Local modes of Al_Ge–P_Ge in quartz-type GeO₂, by charge", "Local modes of Al_Ge–P_Ge(0) across hosts"], "method": "Every value is calculated by DFT, and not measured, in the plane-wave PAW program VASP 6.6.1, and is in the meta-GGA r²SCAN unless it's under another method's name. The cell has 72 sites, on the lattice of r²SCAN in our DFT code, with one mean-value k-point, a cutoff of 500 eV and the PAW files Al, Ge_d, O_GW_new and P_GW. Each run began with a rough one in PBEsol. The form and spin that it starts from were the lowest at this charge in HSE06, in a search of many sites, shapes and spins in our DFT code, on an earlier build, in which this charge is stable for some Fermi levels. That leaves out states whose carrier spreads into the host's bands. Such a search misses a lower form in about 4% of cases. r²SCAN relaxed that start, and moved each light atom (P#1 and Al#2) by ±0.02 Å along three axes. The other force constants began as the perfect supercell's in r²SCAN, with guessed springs for new bonds. Those that a local mode needs were then calculated, by further moves along it, until at least 95% of it lay along calculated moves. That analysis is by our own code. To compare methods, the screened hybrid HSE06 and the GGAs PBEsol and RPBE were each set to relax the defect in that cell, and to move it there along the highest of those modes, up to three (only the highest of a degenerate set), allowing for a small change in their shape. All keep that one lattice. Each method's own would change its values. There is no dispersion term, spin–orbit coupling, temperature or zero-point expansion of the lattice.", "lab_check": "For modes of heavier atoms, r²SCAN passed a check against 45 measured lines in semiconductors, with none in an oxide. It found no mode for one. Its harmonic values of the rest were 2.0% off on average and 9% at worst, and its changes between defects in one host were 8% off, with the right sign in 269 of the 270 that were over 3%. HSE06 was about 2% off, and PBEsol and RPBE 3 to 4% too low. Over both H and heavier atoms, 45 isotope shifts were 4.6% off. Most of the measured lines were read in abstracts, reviews and tables, and no mode in a gap of the host's bands was among them.", "known_error": "In 95 defects in oxides, nitrides and other crystals with wide gaps, a cell of about twice this size changed local modes by 0.5% on average and 2.6% at most, but for one that relaxed otherwise. A 2×2×2 k-mesh changed those of about 120 defects by 0.2% on average and 3% at most. Harder PAW files at 950 eV changed 115 defects' modes by 0.5% on average and 7% at most. Moving every atom changed three defects' by at most 0.2%. A mode near a band's edge can count as local in one cell and not in another, and one can be missed if it's weakly localised, above all in a gap, or if it lies mostly on a displaced neighbour. Under 1,000 cm⁻¹ HSE06's values, which come from its forces, are now and then rough. ", "definitions": "A local mode here lies outside the perfect crystal's phonon bands (over 1% above their top, or in a gap and 2.5% clear of them), and has at least 30% of its kinetic energy on the light atoms and their neighbours. The defect's other atoms may have modes of their own, which are given apart, and only where they were calculated and lie over 2% above the bands. The point group is that of the atoms within about 3 Å of the defect, to 0.05 Å. Modes that it makes degenerate are given as one, at their mean, since the cell's shape and its k-points can split them, and can lower the point group too. Wavenumbers are harmonic unless they're called anharmonic, and are for each element's commonest isotope. Whether a mode shows in infrared absorption or Raman scattering isn't calculated. A light atom's force constants and own wavenumbers are with every other atom held, along its three principal axes, and aren't lines of a spectrum. Its quartiles are those of the wavenumbers among which its kinetic energy along that axis is shared once all atoms move. Inside the host's bands these are rough, since they rest mostly on the perfect crystal's force constants, and are no sharp lines. A small v is a vacancy.", "notes": ["The perfect host's force constants were calculated with the PAW file Ge_d_GW in place of Ge_d."], "structure_in_r²SCAN": {"shape": "One P lies on a 4-fold site of Ge, with 4 O at 1.50 to 1.56 Å. One Al lies on a 4-fold site of Ge, with 4 O at 1.73 to 1.81 Å. Those two atoms are 3.11 Å apart.", "point_group": "C1", "atoms_Å": {"P#1": "0.000 0.000 0.000", "Al#2": "2.442 0.421 1.875", "O#3": "1.404 -0.170 0.510", "O#4": "-0.558 -1.355 -0.502", "O#5": "-0.878 0.548 1.156", "O#6": "-0.095 0.979 -1.207", "O#7": "4.048 0.615 1.268", "O#8": "1.809 1.946 2.399", "O#9": "2.285 -0.720 3.180", "Ge#10": "-2.522 0.329 1.828", "Ge#11": "0.895 2.343 3.785", "Ge#12": "0.938 2.315 -1.821"}, "largest_force_left_eV/Å": 0.007}, "electrons_in_r²SCAN": {"net_spin_μB": 0, "least_gap_within_one_spin_at_the_k_point_eV": 4.19, "energies_of_other_net_spins_above_it_unrelaxed_eV": {"2 μB": 4.47}}, "top_of_the_host's_phonon_bands_in_r²SCAN": "985 cm⁻¹, from the force constants of a perfect cell of 126 sites. Those lack the long-range field of the longest longitudinal optical waves, which may lie higher, or in a gap. Without that field a gap among the optical bands can also close, and a mode in it then isn't listed.", "local_modes": [{"r²SCAN_wavenumber_cm⁻¹": 1181, "degeneracy": 1, "lies": "20% above the host's phonon bands", "motion": "It mainly stretches O#3–P#1.", "shares_of_its_kinetic_energy": {"O#3": 0.6, "P#1": 0.35}, "moves_for_a_longest_of_1": {"P#1": "-0.51 0.03 -0.21", "O#3": "0.91 -0.05 0.42", "O#4": "0.05 0.10 0.05", "O#5": "0.06 -0.02 -0.04", "O#6": "0.02 -0.05 0.08", "O#7": "-0.09 0.00 0.03", "O#8": "0.04 -0.06 -0.06", "O#9": "-0.03 0.06 -0.06"}, "changes_of_bonds_with_those_moves": {"P#1–O#3": 1.54, "P#1–O#4": -0.35, "P#1–O#5": -0.21, "P#1–O#6": -0.31, "Al#2–O#3": -0.83}, "direction_of_P#1's_move": "67° from the c axis", "isotopes_in_r²SCAN": [{"change": "¹⁸O in place of ¹⁶O at O#3", "wavenumber_cm⁻¹": 1143, "shift_cm⁻¹": -38.0}], "by_method_cm⁻¹": {"r²SCAN": 1181, "HSE06": 1202, "PBEsol": 1153, "RPBE": 1132}, "methods'_range_as_%_of_their_mean": 6.0}, {"r²SCAN_wavenumber_cm⁻¹": 1065, "degeneracy": 1, "lies": "8% above the host's phonon bands", "motion": "It mainly stretches O#5–P#1.", "shares_of_its_kinetic_energy": {"O#5": 0.61, "P#1": 0.24}, "moves_for_a_longest_of_1": {"P#1": "0.19 -0.17 -0.38", "O#3": "0.09 -0.01 0.04", "O#4": "0.05 0.15 0.08", "O#5": "-0.72 0.22 0.66", "O#6": "0.00 -0.06 0.07", "O#8": "-0.03 0.03 0.03"}, "changes_of_bonds_with_those_moves": {"P#1–O#4": -0.37, "P#1–O#5": 1.42, "P#1–O#6": -0.27, "Al#2–O#3": -0.11}, "direction_of_P#1's_move": "34° from the c axis", "isotopes_in_r²SCAN": [{"change": "¹⁸O in place of ¹⁶O at O#5", "wavenumber_cm⁻¹": 1021, "shift_cm⁻¹": -44.1}], "by_method_cm⁻¹": {"r²SCAN": 1065, "HSE06": 1092, "PBEsol": 1035, "RPBE": 1008}, "methods'_range_as_%_of_their_mean": 8.0}, {"r²SCAN_wavenumber_cm⁻¹": 1052, "degeneracy": 1, "lies": "7% above the host's phonon bands", "motion": "It mainly stretches O#4–P#1.", "shares_of_its_kinetic_energy": {"O#4": 0.62, "P#1": 0.17, "O#3": 0.05, "O#5": 0.04}, "moves_for_a_longest_of_1": {"P#1": "0.12 0.36 0.03", "Al#2": "-0.05 -0.02 -0.05", "O#3": "0.25 0.00 0.13", "O#4": "-0.44 -0.76 -0.47", "O#5": "-0.21 0.05 0.16", "O#7": "0.05 -0.01 -0.03", "O#8": "-0.02 0.03 0.04", "O#9": "0.02 -0.04 0.03"}, "changes_of_bonds_with_those_moves": {"P#1–O#3": 0.19, "P#1–O#4": 1.35, "P#1–O#5": 0.17, "P#1–O#6": -0.21, "Al#2–O#3": -0.31}, "isotopes_in_r²SCAN": [{"change": "¹⁸O in place of ¹⁶O at O#4", "wavenumber_cm⁻¹": 1014, "shift_cm⁻¹": -37.6}], "by_method_cm⁻¹": {"r²SCAN": 1052, "HSE06": 1078, "PBEsol": 1020, "RPBE": 994}, "methods'_range_as_%_of_their_mean": 8.1}, {"r²SCAN_wavenumber_cm⁻¹": 1038, "degeneracy": 1, "lies": "5% above the host's phonon bands, but so near them that the longest longitudinal optical waves, which the cell lacks, may reach it", "motion": "It mainly stretches O#6–P#1.", "shares_of_its_kinetic_energy": {"O#6": 0.65, "P#1": 0.15, "O#3": 0.04, "O#5": 0.03}, "moves_for_a_longest_of_1": {"P#1": "-0.02 -0.26 0.24", "Al#2": "-0.05 -0.02 -0.04", "O#3": "0.21 0.02 0.10", "O#4": "-0.07 -0.10 -0.07", "O#5": "-0.17 0.04 0.15", "O#6": "0.14 0.71 -0.69", "O#7": "0.06 -0.01 -0.04"}, "changes_of_bonds_with_those_moves": {"P#1–O#3": 0.14, "P#1–O#5": 0.12, "P#1–O#6": 1.31, "Al#2–O#3": -0.26}, "isotopes_in_r²SCAN": [{"change": "¹⁸O in place of ¹⁶O at O#6", "wavenumber_cm⁻¹": 1002, "shift_cm⁻¹": -35.7}]}, {"r²SCAN_wavenumber_cm⁻¹": 675, "degeneracy": 1, "lies": "in the gap between the host's phonon bands, from 613 to 855 cm⁻¹", "shares_of_its_kinetic_energy": {"P#1": 0.26, "O#4": 0.18, "O#3": 0.17, "O#6": 0.13, "Al#2": 0.08, "O#5": 0.08, "Ge#12": 0.02}, "moves_for_a_longest_of_1": {"P#1": "-0.41 0.75 -0.03", "Al#2": "0.19 0.28 0.40", "O#3": "-0.19 -0.65 -0.70", "O#4": "0.60 -0.34 0.72", "O#5": "-0.48 -0.42 0.23", "O#6": "0.75 0.33 -0.19", "O#7": "-0.06 -0.05 -0.04", "O#8": "-0.05 -0.13 0.17", "O#9": "0.04 -0.04 -0.05", "Ge#10": "0.12 0.03 -0.05", "Ge#11": "0.05 -0.03 -0.06", "Ge#12": "-0.11 -0.10 0.05"}, "changes_of_bonds_with_those_moves": {"P#1–O#3": 0.14, "P#1–O#4": 0.35, "P#1–O#5": -0.18, "P#1–O#6": -0.22, "Al#2–O#7": -0.12, "Al#2–O#8": -0.34, "Al#2–O#9": -0.11, "Al#2–O#3": 1.35}, "direction_of_P#1's_move": "88° from the c axis"}, {"r²SCAN_wavenumber_cm⁻¹": 658, "degeneracy": 1, "lies": "in the gap between the host's phonon bands, from 613 to 855 cm⁻¹", "shares_of_its_kinetic_energy": {"P#1": 0.27, "O#6": 0.22, "O#5": 0.2, "O#3": 0.07, "O#4": 0.05, "Ge#10": 0.04, "Ge#12": 0.04, "Al#2": 0.04}, "moves_for_a_longest_of_1": {"P#1": "0.03 -0.07 -0.79", "Al#2": "0.29 -0.07 -0.07", "O#3": "-0.42 0.21 0.27", "O#4": "-0.13 -0.43 0.16", "O#5": "0.90 0.26 0.16", "O#6": "0.67 0.71 0.20", "O#7": "-0.02 -0.13 -0.17", "O#8": "-0.02 0.08 -0.15", "O#9": "-0.08 -0.02 0.05", "Ge#10": "-0.19 -0.04 0.06", "Ge#11": "-0.02 0.03 0.05", "Ge#12": "-0.14 -0.14 0.04"}, "changes_of_bonds_with_those_moves": {"P#1–O#5": 0.33, "P#1–O#6": -0.32, "Al#2–O#7": -0.25, "Al#2–O#8": 0.23}, "direction_of_P#1's_move": "5° from the c axis"}, {"r²SCAN_wavenumber_cm⁻¹": 635, "degeneracy": 1, "lies": "in the gap between the host's phonon bands, from 613 to 855 cm⁻¹, but so near them that the longest longitudinal optical waves, which the cell lacks, may reach it", "shares_of_its_kinetic_energy": {"Al#2": 0.36, "O#8": 0.17, "O#9": 0.15, "Ge#11": 0.06}, "moves_for_a_longest_of_1": {"P#1": "0.11 -0.02 -0.02", "Al#2": "0.06 0.88 -0.48", "O#3": "0.00 -0.06 0.21", "O#4": "-0.03 0.04 0.04", "O#5": "0.09 -0.01 -0.03", "O#6": "-0.15 0.01 -0.07", "O#7": "-0.09 -0.25 -0.13", "O#8": "-0.20 -0.66 0.57", "O#9": "-0.74 0.18 0.35", "Ge#11": "0.13 -0.02 -0.20", "Ge#12": "0.03 0.01 0.05"}, "changes_of_bonds_with_those_moves": {"Al#2–O#7": -0.39, "Al#2–O#8": -0.94, "Al#2–O#9": 1.15, "Al#2–O#3": -0.18}, "direction_of_Al#2's_move": "62° from the c axis"}, {"r²SCAN_wavenumber_cm⁻¹": 417, "degeneracy": 1, "lies": "in the gap between the host's phonon bands, from 330 to 444 cm⁻¹", "shares_of_its_kinetic_energy": {"O#4": 0.3, "O#5": 0.12, "O#3": 0.12, "O#6": 0.12, "P#1": 0.09, "O#7": 0.02, "Al#2": 0.02}, "moves_for_a_longest_of_1": {"P#1": "-0.02 0.23 -0.32", "Al#2": "0.11 0.08 0.16", "O#3": "-0.30 -0.50 0.23", "O#4": "-0.44 0.68 -0.58", "O#5": "0.09 -0.62 0.09", "O#6": "-0.12 -0.13 -0.59", "O#7": "0.19 0.18 0.12", "O#8": "0.02 0.17 -0.09", "O#9": "-0.18 -0.07 0.08", "Ge#12": "-0.06 -0.09 0.04"}, "changes_of_bonds_with_those_moves": {"P#1–O#4": -0.16, "Al#2–O#3": 0.37}, "isotopes_in_r²SCAN": [{"change": "¹⁸O in place of ¹⁶O at O#4", "wavenumber_cm⁻¹": 410, "shift_cm⁻¹": -7.3}]}, {"r²SCAN_wavenumber_cm⁻¹": 409, "degeneracy": 1, "lies": "in the gap between the host's phonon bands, from 330 to 444 cm⁻¹", "shares_of_its_kinetic_energy": {"O#3": 0.2, "O#5": 0.18, "O#6": 0.14, "O#4": 0.1, "O#8": 0.07, "P#1": 0.07, "O#9": 0.06, "Al#2": 0.06}, "moves_for_a_longest_of_1": {"P#1": "0.26 -0.23 -0.25", "Al#2": "0.09 0.20 0.35", "O#3": "0.51 -0.52 -0.68", "O#4": "-0.59 -0.16 0.41", "O#5": "-0.38 0.04 -0.88", "O#6": "-0.42 0.58 0.44", "O#7": "0.11 0.24 0.05", "O#8": "0.10 0.55 -0.25", "O#9": "-0.47 -0.09 0.30", "Ge#10": "-0.10 -0.01 0.03", "Ge#11": "-0.01 -0.05 0.04"}, "changes_of_bonds_with_those_moves": {"P#1–O#3": 0.12, "Al#2–O#7": 0.13, "Al#2–O#8": 0.13, "Al#2–O#9": 0.2, "Al#2–O#3": 0.77}}, {"r²SCAN_wavenumber_cm⁻¹": 381, "degeneracy": 1, "lies": "in the gap between the host's phonon bands, from 330 to 444 cm⁻¹", "shares_of_its_kinetic_energy": {"O#3": 0.17, "O#4": 0.15, "P#1": 0.12, "O#5": 0.1, "O#6": 0.08, "Ge#10": 0.08, "Ge#12": 0.06, "O#7": 0.06, "Al#2": 0.04, "O#8": 0.02}, "moves_for_a_longest_of_1": {"P#1": "-0.49 -0.29 -0.19", "Al#2": "0.31 -0.10 0.14", "O#3": "-0.73 0.37 0.58", "O#4": "-0.23 -0.73 0.54", "O#5": "-0.32 -0.71 -0.02", "O#6": "-0.69 0.10 0.05", "O#7": "0.38 0.38 0.20", "O#8": "-0.17 -0.31 0.04", "O#9": "-0.17 -0.01 0.16", "Ge#10": "0.30 0.01 -0.10", "Ge#12": "0.16 0.21 -0.09"}, "changes_of_bonds_with_those_moves": {"P#1–O#5": -0.11, "Al#2–O#3": 0.11}}, {"r²SCAN_wavenumber_cm⁻¹": 348, "degeneracy": 1, "lies": "in the gap between the host's phonon bands, from 330 to 444 cm⁻¹, but so near them that the longest longitudinal optical waves, which the cell lacks, may reach it", "shares_of_its_kinetic_energy": {"O#8": 0.19, "Al#2": 0.13, "Ge#11": 0.08, "O#7": 0.07, "O#3": 0.06, "O#9": 0.06, "O#5": 0.04}, "moves_for_a_longest_of_1": {"P#1": "0.07 0.07 -0.04", "Al#2": "0.34 -0.48 -0.25", "O#3": "0.21 -0.39 -0.36", "O#4": "0.02 0.16 -0.14", "O#5": "-0.06 0.34 -0.27", "O#6": "-0.08 0.15 0.05", "O#7": "0.41 0.42 0.20", "O#8": "0.23 -0.81 0.54", "O#9": "0.14 0.38 0.37", "Ge#10": "-0.10 -0.03 0.05", "Ge#11": "-0.07 0.30 -0.03", "Ge#12": "-0.05 -0.12 0.00"}, "changes_of_bonds_with_those_moves": {"Al#2–O#3": 0.13}, "isotopes_in_r²SCAN": [{"change": "¹⁸O in place of ¹⁶O at O#8", "wavenumber_cm⁻¹": 345, "shift_cm⁻¹": -3.8}]}, {"r²SCAN_wavenumber_cm⁻¹": 339, "degeneracy": 1, "lies": "in the gap between the host's phonon bands, from 330 to 444 cm⁻¹, but so near them that the longest longitudinal optical waves, which the cell lacks, may reach it", "shares_of_its_kinetic_energy": {"O#9": 0.13, "O#3": 0.13, "Al#2": 0.11, "O#7": 0.09, "O#6": 0.07, "O#8": 0.04, "Ge#10": 0.03, "O#4": 0.03, "O#5": 0.03}, "moves_for_a_longest_of_1": {"P#1": "0.17 0.11 0.09", "Al#2": "0.23 -0.28 0.61", "O#3": "0.37 0.91 -0.15", "O#4": "-0.36 0.20 0.21", "O#5": "0.14 -0.26 0.32", "O#6": "0.43 -0.40 -0.39", "O#7": "-0.20 0.66 -0.48", "O#8": "-0.44 -0.34 -0.16", "O#9": "-0.74 -0.09 0.66", "Ge#10": "-0.23 0.04 -0.01", "Ge#11": "0.10 0.03 -0.02", "Ge#12": "0.04 0.14 0.08"}, "changes_of_bonds_with_those_moves": {"Al#2–O#3": 0.1}}], "light_atoms_in_r²SCAN": [{"atom": "P#1", "neighbours_Å": {"O#3": 1.503, "O#4": 1.55, "O#5": 1.551, "O#6": 1.558}, "principal_axes": [{"axis": "-0.92 -0.05 -0.40", "force_constant_eV/Å²": 74.6, "own_wavenumber_cm⁻¹": 809, "quartiles_cm⁻¹": [380, 620, 1180]}, {"axis": "-0.40 0.27 0.88", "force_constant_eV/Å²": 57.9, "own_wavenumber_cm⁻¹": 713, "quartiles_cm⁻¹": [410, 660, 1040]}, {"axis": "-0.07 -0.96 0.27", "force_constant_eV/Å²": 55.9, "own_wavenumber_cm⁻¹": 701, "quartiles_cm⁻¹": [300, 620, 1040]}]}, {"atom": "Al#2", "neighbours_Å": {"O#7": 1.728, "O#8": 1.732, "O#9": 1.741, "O#3": 1.814}, "principal_axes": [{"axis": "0.80 -0.27 -0.54", "force_constant_eV/Å²": 33.7, "own_wavenumber_cm⁻¹": 583, "quartiles_cm⁻¹": [320, 630, 630]}, {"axis": "-0.03 -0.91 0.42", "force_constant_eV/Å²": 29.4, "own_wavenumber_cm⁻¹": 544, "quartiles_cm⁻¹": [220, 570, 630]}, {"axis": "0.60 0.32 0.73", "force_constant_eV/Å²": 21.4, "own_wavenumber_cm⁻¹": 464, "quartiles_cm⁻¹": [270, 410, 590]}]}], "bonds_by_method_Å": {"mean from P#1 to O#3, O#4, O#5 and O#6": {"r²SCAN": 1.54, "HSE06": 1.536, "PBEsol": 1.551, "RPBE": 1.56}, "mean from Al#2 to O#7, O#8 and O#9": {"r²SCAN": 1.734, "HSE06": 1.728, "PBEsol": 1.742, "RPBE": 1.748}}, "host_crystal": {"primitive_cell_Å": ["4.9873 0.0000 0.0000", "-2.4936 4.3191 0.0000", "0.0000 0.0000 5.6746"], "supercell_matrices": {"72 sites": [[-1, -2, -1], [1, 2, -1], [2, 0, 1]]}}, "run_times": ["r²SCAN relaxation, force constants and local modes, in VASP, in the small cell (72 atoms): 6,630 s on 16 vCPUs (AMD EPYC).", "HSE06 relaxation and displacements, in VASP, in the small cell (72 atoms): 4,613 s on 32 vCPUs (AMD EPYC).", "PBEsol relaxation and displacements, in VASP, in the small cell (72 atoms): 570 s on 16 vCPUs (Intel Xeon).", "RPBE relaxation and displacements, in VASP, in the small cell (72 atoms): 613 s on 16 vCPUs (AMD EPYC).", "r²SCAN single point at another spin, in VASP, in the small cell (72 atoms): 235 s on 16 vCPUs (Intel Xeon)."]}